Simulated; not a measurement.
{"series": "On the (100) face of a rock-salt oxide, NbF₅ converts the oxide: a metal atom leaves with F ligands, and the rest of the reagent stays", "what_changes": "the compound", "about": "These values are gathered from the members' own records, and the series may have further members that aren't given here. A pair of members is compared in the methods that have both. The methods disagree on it if two put it in opposite orders, each by more than any stated margin, and it's otherwise too close to tell if one is within that margin. Signs are counted likewise. A percentage is null where the mean size is within the margin. Agreement between methods doesn't show that they're right.", "quantities": [{"quantity": "the energy of the conversion, in eV", "methods_and_checks": ["A model of a step in thermal atomic layer etching. Materials and reagents are varied systematically, so this pair needn't be a known or workable etch. Each value is the energy of its equation's right side less the left, so a large positive one is a very unfavourable step. What isn't in square brackets is a gas. Each gas is the one written molecule, though some would condense or form dimers, as those of Al and Ga do strongly. A conversion counts from the free reagent and the bare surface, so it includes the binding of all that stays. The merely adsorbed reagent may lie far lower, so a negative value doesn't show that the oxide is etched. Plane-wave PAW DFT, with no zero-point terms. Learned potentials proposed the structures, r²SCAN+rVV10 converged them, and any other method is a single point on those. RPBE has no dispersion term, so can put a state that dispersion binds, as it does a large adsorbed molecule, far too high. This sort of step hasn't been checked against measurements on surfaces. With two or more ligands on the atom, one search alone can miss a far lower form. "], "members": [{"member": "CaO", "note": "[surface] + NbF₅ → [converted surface, 3 F] + CaF₂.", "r²SCAN+rVV10": -1.69, "HSE06-D3(BJ)": -1.85, "rev-vdW-DF2": -1.63, "RPBE": -1.59, "ωB97M-V": -1.74}, {"member": "CoO", "note": "[surface] + NbF₅ → [converted surface, 3 F] + CoF₂. HSE06-D3(BJ), RPBE and rev-vdW-DF2 are less sure here.", "r²SCAN+rVV10": 0.33, "HSE06-D3(BJ)": 0.31, "rev-vdW-DF2": 0.12, "RPBE": 0.74}, {"member": "MgO", "note": "[surface] + NbF₅ → [converted surface, 3 F] + MgF₂.", "r²SCAN+rVV10": 0.21, "HSE06-D3(BJ)": 0.09, "rev-vdW-DF2": 0.2, "RPBE": 0.75, "ωB97M-V": 0.14}, {"member": "MnO", "note": "[surface] + NbF₅ → [converted surface, 3 F] + MnF₂. HSE06-D3(BJ) is less sure here.", "r²SCAN+rVV10": -0.26, "HSE06-D3(BJ)": -0.25, "rev-vdW-DF2": -0.41, "RPBE": 0.03, "ωB97M-V": 0.17}, {"member": "NiO", "note": "[surface] + NbF₅ → [converted surface, 3 F] + NiF₂. HSE06-D3(BJ) is less sure here.", "r²SCAN+rVV10": 1.07, "HSE06-D3(BJ)": 0.95, "rev-vdW-DF2": 0.97, "RPBE": 1.44, "ωB97M-V": 0.96}], "agreement": {"margin": 0.03, "all methods but RPBE": {"on_each_member's_sign": {"agree": 4, "disagree": 1}, "on_each_pair's_order": {"agree": 8, "disagree": 1, "too_close_to_tell": 1}}, "all methods": {"on_each_member's_sign": {"agree": 4, "disagree": 1}, "on_each_pair's_order": {"agree": 8, "disagree": 1, "too_close_to_tell": 1}}, "HSE06-D3(BJ) against r²SCAN+rVV10": {"on_each_member's_sign": {"agree": 5, "disagree": 0}, "on_each_pair's_order": {"agree": 10, "disagree": 0}, "mean_difference": -0.082, "mean_absolute_difference_as_percent_of_the_mean_size": 12.1, "mean_absolute_difference_in_changes_between_members_as_percent_of_their_mean_size": 7.2}, "rev-vdW-DF2 against r²SCAN+rVV10": {"on_each_member's_sign": {"agree": 5, "disagree": 0}, "on_each_pair's_order": {"agree": 9, "disagree": 1}, "mean_difference": -0.082, "mean_absolute_difference_as_percent_of_the_mean_size": 14.9, "mean_absolute_difference_in_changes_between_members_as_percent_of_their_mean_size": 11.1}, "ωB97M-V against r²SCAN+rVV10": {"on_each_member's_sign": {"agree": 3, "disagree": 1}, "on_each_pair's_order": {"agree": 5, "disagree": 0, "too_close_to_tell": 1}, "mean_difference": 0.05, "mean_absolute_difference_as_percent_of_the_mean_size": 20.4, "mean_absolute_difference_in_changes_between_members_as_percent_of_their_mean_size": 18.7}, "RPBE against r²SCAN+rVV10": {"on_each_member's_sign": {"agree": 4, "disagree": 0, "too_close_to_tell": 1}, "on_each_pair's_order": {"agree": 9, "disagree": 0, "too_close_to_tell": 1}, "mean_difference": 0.342, "mean_absolute_difference_as_percent_of_the_mean_size": 48.0, "mean_absolute_difference_in_changes_between_members_as_percent_of_their_mean_size": 16.4}}}]}